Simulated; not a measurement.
{"formula": "MoRe2Te4", "space_group": "P1", "property": "Bader charges", "method": {"name": "r²SCAN+rVV10, with Bader's analysis of the density", "program": "our DFT code", "known_error": "In our tests on over 100 crystals, our DFT code's and VASP's mean charges of an element differed by 0.01 e in the median, and by about 0.3 e at most, in perchlorates, where our DFT code's match a calculation with all the electrons."}, "notes": ["Sites are numbered by element in the order of the structure's list, and are given only where an element's atoms differ by 0.05 e or more.", "A Bader charge is not an oxidation state: in a salt it's usually smaller, and in an alloy it also counts how the atoms share the space.", "Our own script averages the atoms' charges, and gives any maximum of the density on a bond between two like atoms of a non-metal or metalloid to those atoms.", "The values leave out spin–orbit coupling.", "The remaining notes are on the crystal's structure and ground state.", "Without spin–orbit coupling, a narrow gap in r²SCAN+rVV10 of a compound of Sb, Te, Hg or Tl can be too wide as well as too narrow.", "With spin–orbit coupling a gap in r²SCAN+rVV10 is usually too narrow, so it needn't be nearer the real one than the gap without."], "caution": "The crystal's structure or ground state is in some doubt; see the notes after the results.", "values": {"mean_charges_e": {"Mo": 0.73, "Re": 0.25, "Te": -0.3}, "charges_of_unlike_sites_e": {"Re1": 0.23, "Re2": 0.21, "Re3": 0.27, "Re4": 0.27, "Te1": -0.35, "Te2": -0.3, "Te3": -0.3, "Te4": -0.3, "Te5": -0.2, "Te6": -0.28, "Te7": -0.36, "Te8": -0.35}, "mean_basin_volumes_Å3": {"Mo": 14.4, "Re": 16.4, "Te": 32.3}}, "structure": {"cell": {"a": 7.081, "b": 7.077, "c": 7.091, "alpha": 94.18, "beta": 94.18, "gamma": 94.31}, "sites": [["Mo", "1a", 0, 0, 0], ["Mo", "1a", 0.1637, 0.7088, 0.134], ["Re", "1a", 0.2064, 0.0474, 0.3381], ["Re", "1a", 0.2963, 0.8711, 0.84], ["Re", "1a", 0.3374, 0.2105, 0.0429], ["Re", "1a", 0.502, 0.9168, 0.1761], ["Te", "1a", 0.0236, 0.3394, 0.2096], ["Te", "1a", 0.1298, 0.1858, 0.7036], ["Te", "1a", 0.3746, 0.7344, 0.4737], ["Te", "1a", 0.4881, 0.5779, 0.9639], ["Te", "1a", 0.5444, 0.2559, 0.3804], ["Te", "1a", 0.6302, 0.0827, 0.86], ["Te", "1a", 0.8669, 0.8361, 0.3234], ["Te", "1a", 0.9604, 0.6598, 0.7895]], "relaxed_in": "r²SCAN+rVV10", "starting_structure": "a guess, made by putting other elements into another crystal's structure, and relaxing or resizing it with learned potentials"}, "ground_state": {"method": "r²SCAN+rVV10", "program": "our DFT code", "energy_above_hull_meV_per_atom": 8, "magnetic_order": "none"}, "notes_on_the_results": {"notes": ["The remaining notes are on the crystal's structure and ground state.", "The crystal lies 8 meV per atom above another structure of this formula, one from our own calculations in space group P-1."]}, "run_times": {"this_property": ["Our DFT code, r²SCAN+rVV10 single point with Bader charges (14 atoms, 126 k-points): 87 s on 16 vCPUs (Intel Xeon)."]}}